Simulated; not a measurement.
{"material": "amorphous Sb₂₃As₁₂Se₆₅", "family": "chalcogenide glasses", "design": {"Ge": 0, "As": 12, "Sb": 23, "Si": 0, "Ga": 0, "chalcogens": {"Se": 100}}, "nominal_atomic_percent": {"Sb": 23, "As": 12, "Se": 65.0}, "method": "One small cell of this glass. Two learned potentials were used, both NEPs fitted to r²SCAN-D3. The second is the first, fitted further with 1,739 structures of Sb with S, Se or Te. The second quenched this cell from the melt, at the density of its own larger glasses. The first's quench, which is also among the runs, only gave the glass's own record its density. r²SCAN-D3 in the DFT code relaxed the atoms without spin, with the volume held, and HSE06 was run on the result. A gap lies between a cell's highest filled and lowest empty levels at Γ. The gap without tail states leaves about four orbitals per hundred atoms out of each band. The formation energy is from the elements' crystals, with no correction. The quench is many orders of magnitude faster than any real melt's, and the glass has no hydrogen or pores, so a deposited film may be denser or lighter. This composition may crystallise or unmix when it is really melted. The potentials' structures are approximate, which can leave the gaps a little too narrow, and the second's haven't been compared with measurements. No glass with Sb and without Ge was compared with measurements.", "check_against_measurements": "None of these values has been checked against measurements.", "atoms_in_the_cell": {"As": 10, "Sb": 18, "Se": 52}, "shows_crystalline_order": false, "formation_energy_ev_per_atom": -0.109, "r2scan_gap_ev": null, "r2scan_gap_without_tail_states_ev": 1.641, "hse06_gap_ev": null, "hse06_gap_without_tail_states_ev": 2.084, "relaxation": {"converged": true, "largest_force_left_ev_per_angstrom": 0.027}, "structure_from_the_learned_potential": {"cubic_cell_side_angstrom": 13.386, "positions_angstrom": {"As": [[8.202, 7.391, 2.144], [10.862, 1.527, 1.778], [6.932, 1.704, 2.04], [12.22, 4.166, 6.931], [2.652, 13.326, 6.819], [2.033, 3.837, 0.674], [1.703, 9.996, 8.748], [2.037, 11.152, 1.567], [8.855, 9.578, 8.427], [11.469, 7.969, 1.825]], "Sb": [[10.683, 9.282, 5.27], [5.965, 3.73, 11.958], [0.921, 0.921, 3.325], [6.352, 1.19, 8.609], [2.842, 4.756, 9.802], [8.56, 4.623, 6.012], [12.25, 12.597, 12.219], [8.266, 9.04, 12.013], [4.453, 7.971, 5.344], [11.127, 13.297, 6.989], [4.9, 4.395, 5.99], [10.234, 5.469, 12.707], [7.871, 0.419, 12.038], [7.851, 13.155, 5.126], [3.439, 11.887, 11.638], [3.112, 7.113, 12.801], [1.138, 4.91, 4.083], [1.018, 9.507, 4.704]], "Se": [[4.984, 8.519, 0.768], [1.645, 0.055, 0.951], [6.698, 4.912, 7.816], [0.398, 12.039, 9.366], [2.137, 2.381, 6.787], [10.151, 3.061, 7.437], [12.083, 10.812, 6.848], [7.811, 6.622, 13.133], [7.229, 2.682, 4.906], [2.793, 8.196, 3.338], [6.323, 9.887, 3.447], [3.854, 10.352, 9.585], [10.242, 12.017, 10.601], [12.336, 2.609, 0.08], [4.16, 2.597, 10.465], [8.071, 2.636, 10.625], [8.538, 13.042, 7.687], [10.182, 6.02, 2.564], [8.869, 2.672, 0.95], [5.063, 13.096, 6.772], [4.55, 6.531, 10.708], [10.748, 9.78, 9.987], [12.7, 7.571, 5.003], [4.07, 5.123, 0.844], [6.298, 12.598, 10.315], [10.41, 13.273, 4.515], [11.676, 1.63, 11.435], [5.893, 6.099, 4.272], [7.64, 12.755, 2.009], [0.166, 2.468, 8.115], [11.649, 7.642, 12.846], [12.189, 5.296, 9.908], [5.604, 1.393, 13.307], [1.191, 4.703, 11.823], [3.071, 6.25, 6.75], [5.913, 10.051, 12.701], [1.934, 0.18, 10.281], [10.676, 12.669, 0.933], [13.37, 6.933, 8.666], [9.489, 9.427, 1.76], [9.955, 5.939, 10.11], [2.701, 2.841, 3.345], [0.711, 8.438, 10.359], [0.454, 5.367, 1.636], [13.31, 10.621, 2.593], [1.605, 10.286, 12.728], [7.525, 10.475, 5.38], [9.705, 7.755, 7.115], [12.365, 3.506, 4.581], [7.294, 8.298, 9.727], [2.586, 12.65, 4.488], [5.497, 11.931, 2.642]]}}, "structure_relaxed_by_dft": {"cubic_cell_side_angstrom": 13.386, "positions_angstrom": {"As": [[7.886, 6.501, 1.878], [9.939, 1.206, 1.916], [6.375, 1.784, 1.468], [12.251, 3.846, 6.741], [3.07, 0.129, 6.963], [2.192, 3.624, 0.544], [1.896, 9.85, 8.632], [2.057, 10.733, 1.661], [9.575, 10.137, 8.991], [11.173, 7.553, 2.231]], "Sb": [[10.417, 9.202, 5.575], [5.975, 3.769, 11.604], [0.965, 0.412, 3.446], [6.48, 1.99, 8.24], [2.885, 5.717, 9.742], [8.877, 5.004, 5.998], [11.854, 12.778, 12.123], [8.785, 9.305, 12.37], [4.18, 8.462, 5.632], [11.294, 13.03, 6.56], [5.339, 4.873, 5.53], [10.483, 5.466, 12.648], [7.955, 0.355, 11.297], [8.112, 13.175, 4.758], [3.702, 11.593, 11.755], [3.396, 6.905, 13.285], [1.204, 4.281, 4.142], [0.749, 9.12, 4.785]], "Se": [[5.359, 8.153, 1.2], [1.647, 13.015, 1.034], [6.849, 5.105, 7.661], [0.555, 11.712, 9.514], [2.076, 2.352, 7.032], [10.062, 3.0, 7.188], [12.084, 10.572, 7.049], [8.08, 6.55, 12.747], [7.454, 3.639, 4.347], [2.628, 7.75, 3.62], [5.842, 10.306, 3.51], [4.01, 10.268, 9.493], [10.327, 13.218, 10.076], [12.015, 2.268, 1.29], [4.416, 3.056, 9.625], [8.212, 2.816, 10.472], [8.781, 12.942, 7.27], [10.071, 5.385, 2.351], [8.466, 2.613, 0.569], [4.977, 1.247, 6.092], [4.769, 6.865, 11.031], [10.952, 9.334, 10.76], [12.267, 7.288, 5.201], [4.281, 4.767, 1.101], [6.226, 13.065, 9.485], [10.6, 12.469, 4.127], [11.986, 1.993, 12.353], [6.237, 7.188, 4.665], [6.945, 12.811, 1.53], [0.034, 2.267, 8.211], [11.819, 7.612, 13.275], [12.088, 5.336, 9.451], [5.218, 1.533, 12.733], [1.514, 4.673, 11.862], [3.327, 6.481, 7.054], [5.948, 9.799, 13.029], [2.051, 13.228, 10.464], [10.086, 12.527, 0.665], [13.123, 7.12, 8.389], [8.928, 8.615, 2.375], [9.941, 5.986, 10.127], [2.73, 2.313, 3.344], [1.132, 8.015, 10.158], [0.664, 5.098, 1.739], [13.227, 10.206, 2.555], [1.855, 9.969, 12.732], [7.097, 10.915, 5.457], [9.185, 8.166, 7.574], [12.404, 2.905, 4.504], [7.499, 9.755, 10.23], [2.414, 12.202, 4.963], [4.942, 12.323, 2.788]]}}, "notes_on_the_results": {"why_null": "Values of r2scan_gap_ev and hse06_gap_ev that aren't known to be sound are left out."}, "run_times": ["the first learned potential's quench at 0.5 K/ps in LAMMPS, 4 melts to a run, 4 runs (400 atoms): 4,198 to 4,885 s each on 4 vCPUs (AMD EPYC, Intel Xeon).", "the second learned potential's quench at 0.5 K/ps in LAMMPS, 16 melts to a run: 6,777 s on 16 vCPUs (AMD EPYC).", "the second learned potential's quench of small cells in LAMMPS, 6 cells to a run: 142 s on 8 vCPUs (AMD EPYC).", "r²SCAN-D3 relaxation of the atoms in the DFT code, 6 cells to a run: 900 s on 16 vCPUs (Intel Xeon).", "HSE06 single point, 6 cells to a run: 174 s on 16 vCPUs (AMD EPYC).", "r²SCAN-D3 single point, 6 cells to a run: 169 s on 16 vCPUs (Intel Xeon)."]}